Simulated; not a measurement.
{"subject": "Diffusion of Bi along the coincidence interface of Cu(111) with bcc Ta(110)", "series": ["Solutes and the host's own atoms diffusing along the coincidence interface of Cu(111) with bcc Ta(110), in which the moving element changes", "Diffusion of Bi along interfaces of Cu (fcc), in which the liner or cap changes"], "method": "Plane-wave PAW r²SCAN, at a cutoff of 450 eV, with no spin–orbit coupling, zero-point energy, tunnelling or entropy. The periodic cell has 138 sites and one defect, 8.8 Å from its images. Its size is fixed, as are the atoms at its second interface, 14.7 Å away through the Cu and 9.3 Å on the other side. The perfect crystal's cell has 108 sites, and meshes that are about as dense. A learned potential proposed the defect's forms and the hops between them, some of several atoms at once, from 4.5 Å into the Cu, where heights are negative, to 1.0 Å beyond the interface. The guest wasn't tried on the sites of the Ta or inside that, where it may lie lower. An optimiser of ours then relaxed on r²SCAN's forces the forms that might be lowest, and the forms and saddles of the lowest routes, aiming at 0.03 eV/Å, on 5 k-points and with a Gaussian smearing of 0.25 eV. Those runs had no spin. It passed by those of the host's hops that the potential, corrected by the case's DFT results, put about 0.3 eV or more under their route's top. For some lesser hop it found only a path that stays under the route's top, and no saddle. Hops in which atoms pass from site to site in a ring round the cell were left out. Each relaxed hop was traced from end to end, in steps that move no atom by more than about 1 Å, so a short one may have no points but its ends and its top. No frequencies were calculated. Each energy is a single point on 31 k-points, with a search for lower electronic states, extrapolated from a smearing of 0.15 eV. There the program solves a few k-points and interpolates to the rest, and the search's trials take a coarser mesh. The other methods are such single points on r²SCAN's deciding structures, on 31 k-points, scaled to their own volume of Cu: PBEsol (360 eV, lengths × 0.9964) and RPBE (360 eV, lengths × 1.0269). Lengths, charges and moments are r²SCAN's. A route is a chain of hops that carries Bi on without end, at least partly along the named direction, and its migration barrier is its highest point over that defect's lowest form. A guest and its vacancy or extra atom travel together, within about half the cell's width, so routes on which they part are left out. Each activation energy counts from the lowest state in its own cell, so where the interface binds the mover it can have a higher one than the crystal and still carry more. An activation energy adds the cost of forming that defect from the lowest state of Bi in the same cell, with the host's atoms taken from or given to the perfect crystal.", "known_errors": "In random cases without a gap, a second search, twice as hard and on another potential, changed the easiest direction's value by 0.03 eV on average (2% of the mean value), and by over 0.1 eV in 4 of 32, and the other direction's by 0.02 eV on average (1% of the mean value), and by over 0.1 eV in 3 of 32. In tests, mostly of metals' grain boundaries, a new search in a cell of about twice the area changed the easiest direction's value by 0.15 eV on average (8% of the mean value), and by over 0.1 eV in 7 of 12, and the other direction's by 0.13 eV on average (6% of the mean value), and by over 0.1 eV in 3 of 11. One ordered boundary or interface at 0 K isn't a real one, which is more disordered and has many routes.", "lab_check": "This sort missed its lab check, of activation energies along wires' interfaces. Differences between liners or caps were off by 0.39 eV, or 128% of their measured size. Real liners and caps are often amorphous, and ours are crystals.", "clean_interface": {"method": "r²SCAN", "surface_cells_of_wire_and_partner": [14, 10], "angle_between_their_shortest_lattice_vectors_deg": 10.2, "wire_strain_percent": 0, "partner_principal_strains_percent": [3.1, -2.7], "wire_thickness_A": 14.7, "partner_thickness_A": 9.2, "wire_atoms_in_a_full_layer": 14, "wire_atoms_added_at_the_interface": 0, "wires_outer_layers": [{"atoms": 14, "spacing_from_the_partners_first_layer_A": 2.31}], "pairs_across_the_interface": {"Cu-Ta": {"shortest_A": 2.53, "within_3.62_A": {"pairs_per_nm2": 58.1, "mean_A": 2.99}}}, "work_of_separation_J_m2": 3.49, "work_of_parting_one_layer_within_the_wire_J_m2": 3.08, "found_by": "learned potentials' searches over translations and the number of the wire's atoms, with the lowest forms relaxed in r²SCAN. The orientation and termination were chosen, and the interface was kept sharp."}, "in_the_perfect_crystal": [{"defect": "Bi on a site", "searched": {"PET-MAD": {"starts": 5, "forms": 1}, "r²SCAN": {"forms": 1}}, "forms": [{"form": "A", "Bi": {"neighbours_A": {"Cu": [2.66, 2.66, 2.66, 2.67, 2.67, 2.67, 2.67, 2.67, 2.67, 2.67, 2.67, 2.67]}, "next_atom_beyond_those_A": 3.59, "Voronoi_volume_A3": 13.4, "from_the_nearest_Cu_site_A": 0.0, "Bader_charge_e": 0.14}, "over_the_lowest_form_eV": {"r²SCAN": 0.0}}], "lowest_form_over_the_lowest_state_of_Bi_here_eV": {"r²SCAN": 0.0, "PBEsol": 0.0, "RPBE": 0.0}}, {"defect": "Bi in place of Cu, with one Cu vacancy", "searched": {"PET-MAD": {"starts": 20, "forms": 5, "paths": 9}, "r²SCAN": {"forms": 2, "paths": 2, "further_tops_looked_at": 1}}, "forms": [{"form": "A", "Bi": {"neighbours_A": {"Cu": [2.59, 2.59, 2.59, 2.59, 2.67, 2.67, 2.77, 2.77, 2.78, 2.78, 2.85]}, "next_atom_beyond_those_A": 3.34, "Voronoi_volume_A3": 15.1, "from_the_nearest_Cu_site_A": 0.32, "Bader_charge_e": 0.17}, "emptiest_Cu_site_before_it_was_emptied": {"neighbours_A": {"Cu": [2.53, 2.53, 2.53, 2.53, 2.53, 2.53, 2.53, 2.53, 2.53, 2.53, 2.53, 2.53]}, "next_atom_beyond_those_A": 3.58, "Voronoi_volume_A3": 11.4}, "nearest_atom_to_that_site_now_A": 2.21, "Bi_to_that_A": 2.21, "over_the_lowest_form_eV": {"r²SCAN": 0.0}}, {"form": "B", "Bi": {"neighbours_A": {"Cu": [2.65, 2.66, 2.66, 2.66, 2.66, 2.67, 2.67, 2.68, 2.68, 2.68, 2.68, 2.68]}, "next_atom_beyond_those_A": 3.57, "Voronoi_volume_A3": 13.4, "from_the_nearest_Cu_site_A": 0.03, "Bader_charge_e": 0.15}, "emptiest_Cu_site_before_it_was_emptied": {"neighbours_A": {"Cu": [2.53, 2.53, 2.53, 2.53, 2.53, 2.53, 2.53, 2.53, 2.53, 2.53, 2.53, 2.53]}, "next_atom_beyond_those_A": 3.58, "Voronoi_volume_A3": 11.4}, "nearest_atom_to_that_site_now_A": 2.39, "Bi_to_that_A": 4.35, "over_the_lowest_form_eV": {"r²SCAN": 0.59}}], "lowest_form_over_the_lowest_state_of_Bi_here_eV": {"r²SCAN": 0.55, "PBEsol": 0.64, "RPBE": 0.49}, "main_hops": [{"hop": 1, "between_forms": ["A", "A"], "atoms_that_move_A": [["Bi", 1.89]], "Bi_at_the_top": {"neighbours_A": {"Cu": [2.51, 2.51, 2.51, 2.51, 2.84, 2.84, 2.84, 2.85]}, "next_atom_beyond_those_A": 3.33, "Voronoi_volume_A3": 16.3, "Bader_charge_e": 0.26}, "top_over_its_two_ends_eV": {"r²SCAN": [0.31, 0.31]}, "top_over_the_lowest_form_eV": {"r²SCAN": 0.31}}, {"hop": 2, "between_forms": ["A", "B"], "atoms_that_move_A": [["Cu", 2.38]], "Cu_at_the_top": {"neighbours_A": {"Cu": [2.33, 2.34, 2.35, 2.37]}, "next_atom_beyond_those_A": 2.69, "Voronoi_volume_A3": 14.6, "Bader_charge_e": 0.06}, "top_over_its_two_ends_eV": {"r²SCAN": [0.91, 0.33]}, "top_over_the_lowest_form_eV": {"r²SCAN": 0.91}}], "lowest_route_in_any_direction": {"hops_in_a_repeat": 7, "repeat_A": 2.53, "highest_hop": 2, "migration_barrier_eV": {"r²SCAN": 0.91, "PBEsol": 0.92, "RPBE": 0.78}}}, {"defect": "Bi as an interstitial, or on a site beside an interstitial Cu atom", "not_calculated": "The learned potential put this defect's forms, and any routes that it found, over 1 eV above another's."}], "at_the_interface": [{"defect": "Bi on a site", "searched": {"PET-MAD": {"starts": 44, "forms": 28}, "r²SCAN": {"forms": 5}}, "forms": [{"form": "A", "Bi": {"height_A": -1.07, "neighbours_A": {"Cu": [2.62, 2.62, 2.64, 2.69, 2.7, 2.75, 2.8, 2.81, 2.87], "Ta": [2.82, 3.08, 3.18, 3.27]}, "next_atom_beyond_those_A": 3.46, "Voronoi_volume_A3": 15.2, "from_the_nearest_Cu_site_A": 0.09, "Bader_charge_e": -0.19}, "over_the_lowest_form_eV": {"r²SCAN": 0.0}}, {"form": "B", "Bi": {"height_A": -1.08, "neighbours_A": {"Cu": [2.62, 2.63, 2.64, 2.67, 2.69, 2.74, 2.8, 2.83, 2.88], "Ta": [2.81, 3.07, 3.19, 3.27]}, "next_atom_beyond_those_A": 3.46, "Voronoi_volume_A3": 15.2, "from_the_nearest_Cu_site_A": 0.08, "Bader_charge_e": -0.19}, "over_the_lowest_form_eV": {"r²SCAN": 0.01}}, {"form": "C", "Bi": {"height_A": -1.08, "neighbours_A": {"Cu": [2.62, 2.63, 2.65, 2.65, 2.67, 2.71, 2.81, 2.85, 2.89], "Ta": [2.83, 3.05, 3.09]}, "next_atom_beyond_those_A": 3.43, "Voronoi_volume_A3": 15.1, "from_the_nearest_Cu_site_A": 0.19, "Bader_charge_e": -0.19}, "over_the_lowest_form_eV": {"r²SCAN": 0.04}}], "lowest_form_over_the_lowest_state_of_Bi_here_eV": {"r²SCAN": 0.01, "PBEsol": 0.0, "RPBE": 0.0}}, {"defect": "Bi in place of Cu, with one Cu vacancy", "searched": {"PET-MAD": {"starts": 292, "forms": 248, "paths": 322}, "r²SCAN": {"forms": 34, "paths": 18, "further_tops_looked_at": 5}}, "forms": [{"form": "A", "Bi": {"height_A": -1.11, "neighbours_A": {"Cu": [2.61, 2.61, 2.61, 2.68, 2.87, 2.94, 3.04, 3.12, 3.14], "Ta": [2.87, 2.95, 3.1, 3.39]}, "next_atom_beyond_those_A": 3.74, "Voronoi_volume_A3": 17.1, "from_the_nearest_Cu_site_A": 0.45, "Bader_charge_e": -0.23}, "emptiest_Cu_site_before_it_was_emptied": {"height_A": -1.41, "neighbours_A": {"Cu": [2.41, 2.42, 2.43, 2.45, 2.46, 2.49, 2.5, 2.53, 2.62], "Ta": [2.53]}, "next_atom_beyond_those_A": 3.44, "Voronoi_volume_A3": 11.8}, "nearest_atom_to_that_site_now_A": 1.98, "Bi_to_that_A": 1.98, "over_the_lowest_form_eV": {"r²SCAN": 0.0}}, {"form": "B", "Bi": {"height_A": -1.12, "neighbours_A": {"Cu": [2.55, 2.59, 2.62, 2.84, 2.87, 2.92, 2.93, 3.15], "Ta": [2.85, 2.97, 3.09]}, "next_atom_beyond_those_A": 3.28, "Voronoi_volume_A3": 17.2, "from_the_nearest_Cu_site_A": 0.36, "Bader_charge_e": -0.21}, "emptiest_Cu_site_before_it_was_emptied": {"height_A": -1.41, "neighbours_A": {"Cu": [2.42, 2.44, 2.44, 2.45, 2.47, 2.48, 2.49, 2.5, 2.63], "Ta": [2.54]}, "next_atom_beyond_those_A": 3.35, "Voronoi_volume_A3": 11.9}, "nearest_atom_to_that_site_now_A": 2.11, "Bi_to_that_A": 2.11, "over_the_lowest_form_eV": {"r²SCAN": 0.05}}, {"form": "C", "Bi": {"height_A": -1.09, "neighbours_A": {"Cu": [2.61, 2.63, 2.66, 2.66, 2.88, 2.92, 3.02, 3.13, 3.18], "Ta": [2.86, 2.93, 3.19, 3.23]}, "next_atom_beyond_those_A": 3.71, "Voronoi_volume_A3": 17.1, "from_the_nearest_Cu_site_A": 0.3, "Bader_charge_e": -0.23}, "emptiest_Cu_site_before_it_was_emptied": {"height_A": -1.23, "neighbours_A": {"Cu": [2.41, 2.45, 2.47, 2.48, 2.53, 2.53, 2.53, 2.54, 2.71], "Ta": [2.57]}, "next_atom_beyond_those_A": 3.13, "Voronoi_volume_A3": 12.4}, "nearest_atom_to_that_site_now_A": 2.06, "Bi_to_that_A": 2.21, "over_the_lowest_form_eV": {"r²SCAN": 0.09}}, {"form": "D", "Bi": {"height_A": -1.1, "neighbours_A": {"Cu": [2.59, 2.69, 2.7, 2.78, 2.81, 2.96, 3.05], "Ta": [2.87, 2.96, 3.14, 3.2]}, "next_atom_beyond_those_A": 3.32, "Voronoi_volume_A3": 17.4, "from_the_nearest_Cu_site_A": 0.74, "Bader_charge_e": -0.21}, "emptiest_Cu_site_before_it_was_emptied": {"height_A": -1.41, "neighbours_A": {"Cu": [2.41, 2.42, 2.43, 2.45, 2.46, 2.49, 2.5, 2.53, 2.62], "Ta": [2.53]}, "next_atom_beyond_those_A": 3.44, "Voronoi_volume_A3": 11.8}, "nearest_atom_to_that_site_now_A": 1.81, "Bi_to_that_A": 1.81, "host_atoms_well_off_their_sites": 6, "over_the_lowest_form_eV": {"r²SCAN": 0.51}}, {"form": "E", "Bi": {"height_A": -1.26, "neighbours_A": {"Cu": [2.52, 2.58, 2.58, 2.6, 2.72, 2.85, 2.95, 3.01, 3.13], "Ta": [2.75, 3.16, 3.22]}, "next_atom_beyond_those_A": 3.75, "Voronoi_volume_A3": 16.1, "from_the_nearest_Cu_site_A": 0.56, "Bader_charge_e": -0.14}, "emptiest_Cu_site_before_it_was_emptied": {"height_A": -1.41, "neighbours_A": {"Cu": [2.42, 2.44, 2.44, 2.45, 2.47, 2.48, 2.49, 2.5, 2.63], "Ta": [2.54]}, "next_atom_beyond_those_A": 3.35, "Voronoi_volume_A3": 11.9}, "nearest_atom_to_that_site_now_A": 2.07, "Bi_to_that_A": 2.14, "over_the_lowest_form_eV": {"r²SCAN": 0.52}}, {"form": "F", "Bi": {"height_A": -3.02, "neighbours_A": {"Cu": [2.63, 2.63, 2.64, 2.65, 2.67, 2.69, 2.69, 2.76, 2.76, 2.78, 2.79, 2.79]}, "next_atom_beyond_those_A": 3.43, "Voronoi_volume_A3": 14.0, "from_the_nearest_Cu_site_A": 0.13, "Bader_charge_e": 0.12}, "emptiest_Cu_site_before_it_was_emptied": {"height_A": -1.41, "neighbours_A": {"Cu": [2.41, 2.42, 2.43, 2.45, 2.46, 2.49, 2.5, 2.53, 2.62], "Ta": [2.53]}, "next_atom_beyond_those_A": 3.44, "Voronoi_volume_A3": 11.8}, "nearest_atom_to_that_site_now_A": 2.24, "Bi_to_that_A": 4.36, "over_the_lowest_form_eV": {"r²SCAN": 0.65}}, {"form": "G", "Bi": {"height_A": -2.76, "neighbours_A": {"Cu": [2.57, 2.58, 2.62, 2.66, 2.68, 2.73, 2.74, 2.75, 2.93, 2.96, 2.96, 3.07]}, "next_atom_beyond_those_A": 3.5, "Voronoi_volume_A3": 15.6, "from_the_nearest_Cu_site_A": 0.36, "Bader_charge_e": 0.15}, "emptiest_Cu_site_before_it_was_emptied": {"height_A": -1.03, "neighbours_A": {"Cu": [2.47, 2.47, 2.5, 2.52, 2.55, 2.6, 2.61, 2.71, 2.83], "Ta": [2.68, 2.82, 3.03]}, "next_atom_beyond_those_A": 3.51, "Voronoi_volume_A3": 13.0}, "nearest_atom_to_that_site_now_A": 2.11, "Bi_to_that_A": 2.29, "over_the_lowest_form_eV": {"r²SCAN": 0.99}}], "lowest_form_over_the_lowest_state_of_Bi_here_eV": {"r²SCAN": 0.0, "PBEsol": 0.06, "RPBE": 0.08}, "main_hops": [{"hop": 1, "between_forms": ["E", "D"], "atoms_that_move_A": [["Cu", 3.16], ["Cu", 1.53], ["Bi", 1.26], ["Cu", 1.02], ["Cu", 0.89], ["Cu", 0.86]], "Bi_at_the_top": {"height_A": -1.22, "neighbours_A": {"Cu": [2.53, 2.56, 2.63, 2.69, 2.73, 2.77, 2.79, 2.8], "Ta": [2.8, 2.95]}, "next_atom_beyond_those_A": 3.43, "Voronoi_volume_A3": 15.7, "Bader_charge_e": -0.12}, "top_over_its_two_ends_eV": {"r²SCAN": [0.75, 0.75]}, "top_over_the_lowest_form_eV": {"r²SCAN": 1.26}}, {"hop": 2, "between_forms": ["one that isn't listed", "one that isn't listed"], "atoms_that_move_A": [["Cu", 2.58], ["Cu", 2.47]], "Cu_at_the_top": {"height_A": -3.22, "neighbours_A": {"Cu": [2.31, 2.34, 2.4, 2.51, 2.53, 2.64, 2.72, 2.8]}, "next_atom_beyond_those_A": 3.24, "Voronoi_volume_A3": 14.5, "Bader_charge_e": 0.04}, "top_over_the_lowest_form_eV": {"r²SCAN": 1.44}}, {"hop": 3, "between_forms": ["one that isn't listed", "one that isn't listed"], "atoms_that_move_A": [["Cu", 2.49]], "Cu_at_the_top": {"height_A": -3.25, "neighbours_A": {"Cu": [2.31, 2.36, 2.38, 2.47, 2.61, 2.78, 2.82, 2.89]}, "next_atom_beyond_those_A": 2.92, "Voronoi_volume_A3": 14.5, "Bader_charge_e": 0.06}, "top_over_the_lowest_form_eV": {"r²SCAN": 1.48}}, {"hop": 4, "between_forms": ["G", "F"], "atoms_that_move_A": [["Cu", 2.41], ["Cu", 2.19]], "Cu_at_the_top": {"height_A": -1.05, "neighbours_A": {"Cu": [2.41, 2.43, 2.48, 2.48, 2.62, 2.81], "Ta": [2.67, 2.67], "Bi": [2.92]}, "next_atom_beyond_those_A": 3.12, "Voronoi_volume_A3": 14.5, "Bader_charge_e": -0.2}, "top_over_its_two_ends_eV": {"r²SCAN": [0.5, 0.84]}, "top_over_the_lowest_form_eV": {"r²SCAN": 1.49}}], "lowest_route_along_[-101]": {"highest_hop": 4, "migration_barrier_eV": {"r²SCAN": 1.49, "PBEsol": 1.52, "RPBE": 1.22}}, "lowest_route_along_[1-21]": {"highest_hop": 4, "migration_barrier_eV": {"r²SCAN": 1.49, "PBEsol": 1.52, "RPBE": 1.22}}}, {"defect": "Bi as an interstitial, or on a site beside an interstitial Cu atom", "not_calculated": "The learned potential put this defect's forms, and any routes that it found, over 1 eV above another's."}], "result": {"in the perfect crystal": {"carried_in_r²SCAN_by": "Bi in place of Cu, with one Cu vacancy", "activation_energy_eV": {"r²SCAN": 1.46, "PBEsol": 1.56, "RPBE": 1.26}}, "along [-101]": {"carried_in_r²SCAN_by": "Bi in place of Cu, with one Cu vacancy", "activation_energy_eV": {"r²SCAN": 1.49, "PBEsol": 1.58, "RPBE": 1.31}}, "along [1-21]": {"carried_in_r²SCAN_by": "Bi in place of Cu, with one Cu vacancy", "activation_energy_eV": {"r²SCAN": 1.49, "PBEsol": 1.58, "RPBE": 1.31}}, "segregation_energy_eV_negative_if_bound": {"r²SCAN": -0.65, "PBEsol": -0.59, "RPBE": -0.67}, "easiest_top_over_the_lowest_state_in_the_perfect_crystal_eV": {"r²SCAN": 0.84, "PBEsol": 0.99, "RPBE": 0.63}, "easiest_direction_less_the_perfect_crystal_eV": {"r²SCAN": 0.03, "PBEsol": 0.02, "RPBE": 0.04}, "agreement": "In r²SCAN, PBEsol and RPBE the difference is within 0.05 eV of zero.", "with_the_segregation_energy_counted": {"about": "That difference plus the segregation energy is the change in the activation energy of the flux of Bi, while it's dilute and in equilibrium with the perfect crystal. A strongly bound one soon fills its sites, and then gains less.", "easiest_direction_less_the_perfect_crystal_eV": {"r²SCAN": -0.62, "PBEsol": -0.57, "RPBE": -0.63}, "agreement": "The methods agree on the sign. In r²SCAN, PBEsol and RPBE that flux has a lower activation energy along the interface. They span 0.06 eV, or 10% of the largest."}, "log10_rates": {"about": "The common logarithm of (kT/h) exp(−E/kT), per second, with that activation energy as E. The prefactor is assumed, and entropies and correlation are left out, so it may be off by a few powers of ten.", "at_100_C": {"easiest direction": {"r²SCAN": -7.2, "PBEsol": -8.4, "RPBE": -4.8, "spread": 3.6}, "perfect crystal": {"r²SCAN": -6.8, "PBEsol": -8.2, "RPBE": -4.1, "spread": 4.1}}, "at_400_C": {"easiest direction": {"r²SCAN": 2.0, "PBEsol": 1.3, "RPBE": 3.3, "spread": 2.0}, "perfect crystal": {"r²SCAN": 2.2, "PBEsol": 1.5, "RPBE": 3.7, "spread": 2.2}}}}, "structures": {"of": "Bi in place of Cu, with one Cu vacancy, at the interface, relaxed in r²SCAN", "cell_A": [[7.5846, 4.379, 0.0], [-2.5282, 8.7579, 0.0], [0.9129, 1.7468, 23.9855]], "interface_at_z_A": 11.99, "symbols": "Ta Ta Ta Ta Ta Ta Ta Ta Ta Ta Cu Cu Cu Cu Cu Cu Cu Cu Cu Cu Cu Cu Cu Cu Ta Ta Ta Ta Ta Ta Ta Ta Ta Ta Ta Ta Ta Ta Ta Ta Ta Ta Ta Ta Ta Ta Ta Ta Ta Ta Ta Ta Ta Ta Cu Cu Cu Cu Cu Cu Cu Cu Cu Cu Cu Cu Cu Cu Cu Cu Cu Cu Cu Cu Cu Cu Cu Cu Cu Cu Cu Cu Cu Cu Cu Cu Cu Cu Cu Cu Cu Cu Cu Cu Cu Cu Cu Cu Cu Cu Cu Cu Cu Cu Cu Cu Cu Cu Cu Cu Cu Cu Cu Cu Cu Cu Cu Cu Cu Cu Cu Cu Cu Cu Cu Cu Cu Cu Cu Cu Cu Cu Cu Cu Cu Cu Bi", "lowest_form_A": [[3.62, 4.77, 20.0], [0.04, 10.9, 20.0], [2.33, 9.19, 20.1], [1.36, 6.51, 20.11], [0.34, 3.87, 20.05], [6.9, 5.65, 20.02], [3.34, 11.82, 20.03], [-0.98, 8.27, 20.04], [5.62, 10.02, 20.08], [4.63, 7.39, 20.05], [4.9, 8.84, 22.41], [6.29, 11.15, 22.4], [5.03, 13.2, 22.3], [6.22, 6.82, 22.32], [1.11, 6.77, 22.62], [0.08, 9.01, 22.3], [1.11, 2.26, 22.24], [7.39, 9.02, 22.46], [2.48, 8.84, 22.6], [1.38, 11.19, 22.22], [2.27, 4.45, 22.22], [3.82, 10.99, 22.42], [5.09, 4.63, 22.24], [3.55, 6.62, 22.31], [6.19, 7.8, 13.16], [5.18, 5.18, 13.08], [5.08, 12.2, 13.18], [3.98, 9.54, 13.23], [2.96, 6.92, 13.19], [1.89, 4.34, 13.16], [0.96, 1.71, 13.09], [1.52, 11.26, 13.03], [0.68, 8.61, 13.16], [-0.36, 6.02, 13.19], [0.29, 3.87, 15.45], [6.88, 5.62, 15.39], [-0.96, 8.25, 15.46], [5.6, 10.0, 15.49], [4.59, 7.36, 15.46], [3.59, 4.74, 15.41], [0.05, 10.87, 15.4], [3.31, 11.76, 15.39], [2.32, 9.13, 15.46], [1.32, 6.5, 15.48], [1.96, 4.33, 17.74], [0.94, 1.7, 17.71], [0.69, 8.7, 17.77], [-0.32, 6.07, 17.81], [6.24, 7.82, 17.77], [5.24, 5.2, 17.72], [1.7, 11.33, 17.72], [4.99, 12.21, 17.75], [3.96, 9.59, 17.8], [2.96, 6.96, 17.79], [5.34, 6.44, 0.5], [-1.0, 4.26, 0.6], [5.39, 10.86, 0.45], [6.62, 4.26, 0.39], [1.55, 4.23, 0.5], [0.28, 6.48, 0.6], [-0.94, 8.7, 0.37], [0.28, 2.07, 0.41], [2.84, 6.4, 0.56], [1.57, 8.67, 0.5], [2.84, 2.11, 0.33], [4.11, 8.62, 0.51], [2.84, 10.83, 0.41], [4.1, 4.27, 0.4], [6.67, 5.74, 2.5], [0.33, 3.54, 2.56], [-0.97, 5.74, 2.6], [5.4, 12.32, 2.47], [2.88, 3.56, 2.49], [1.57, 5.73, 2.59], [0.31, 7.96, 2.57], [1.62, 1.38, 2.46], [4.12, 5.72, 2.55], [2.84, 7.92, 2.56], [1.6, 10.14, 2.51], [5.36, 7.91, 2.59], [4.12, 10.12, 2.52], [5.4, 3.55, 2.47], [1.58, 7.22, 4.64], [2.87, 9.39, 4.61], [4.16, 2.84, 4.56], [2.87, 5.03, 4.59], [5.38, 9.38, 4.64], [4.16, 11.58, 4.54], [5.42, 5.02, 4.55], [4.12, 7.2, 4.62], [-0.93, 7.22, 4.62], [0.38, 0.66, 4.53], [6.67, 7.21, 4.59], [0.36, 9.42, 4.6], [1.65, 2.85, 4.57], [0.33, 5.02, 4.64], [2.86, 6.5, 6.68], [4.14, 8.64, 6.72], [2.91, 10.86, 6.63], [4.15, 4.33, 6.59], [6.68, 8.67, 6.71], [5.42, 10.85, 6.68], [6.73, 4.3, 6.55], [5.42, 6.5, 6.63], [0.35, 6.49, 6.73], [-0.88, 8.69, 6.66], [0.41, 2.13, 6.58], [1.63, 8.69, 6.72], [2.93, 2.13, 6.67], [1.64, 4.32, 6.66], [4.14, 5.83, 8.66], [5.47, 7.95, 8.81], [4.19, 10.07, 8.72], [2.9, 12.42, 8.52], [0.45, 3.58, 8.7], [-0.86, 5.76, 8.82], [5.46, 12.32, 8.68], [6.78, 5.81, 8.56], [1.66, 5.75, 8.8], [0.39, 7.96, 8.81], [1.66, 1.41, 8.7], [2.89, 7.94, 8.86], [1.65, 10.16, 8.78], [2.95, 3.61, 8.72], [5.5, 5.27, 10.51], [6.9, 7.18, 10.75], [5.54, 9.47, 10.99], [1.84, 2.92, 10.82], [0.42, 4.9, 10.86], [-0.92, 7.31, 10.89], [5.4, 13.76, 10.75], [3.12, 5.07, 10.92], [1.49, 7.01, 10.96], [0.26, 9.52, 10.79], [4.34, 7.33, 11.0], [2.59, 9.07, 11.07], [3.52, 11.5, 10.88]], "top_of_the_easiest_route_A": [[3.62, 4.77, 20.0], [0.04, 10.9, 20.0], [2.33, 9.19, 20.1], [1.36, 6.51, 20.11], [0.34, 3.87, 20.05], [6.9, 5.65, 20.02], [3.34, 11.82, 20.03], [-0.98, 8.27, 20.04], [5.62, 10.02, 20.08], [4.63, 7.39, 20.05], [4.9, 8.84, 22.41], [6.29, 11.15, 22.4], [5.03, 13.2, 22.3], [6.22, 6.82, 22.32], [1.11, 6.77, 22.62], [0.08, 9.01, 22.3], [1.11, 2.26, 22.24], [7.39, 9.02, 22.46], [2.48, 8.84, 22.6], [1.38, 11.19, 22.22], [2.27, 4.45, 22.22], [3.82, 10.99, 22.42], [5.09, 4.63, 22.24], [3.55, 6.62, 22.31], [6.26, 7.82, 13.18], [5.08, 5.17, 13.1], [4.97, 12.18, 13.0], [4.06, 9.55, 13.29], [2.89, 6.97, 13.28], [1.99, 4.3, 13.12], [0.93, 1.69, 13.09], [1.72, 11.17, 13.1], [0.57, 8.6, 13.14], [-0.35, 6.02, 13.22], [0.32, 3.86, 15.44], [6.86, 5.61, 15.38], [-1.0, 8.24, 15.43], [5.63, 10.0, 15.52], [4.61, 7.37, 15.49], [3.58, 4.73, 15.42], [0.05, 10.86, 15.4], [3.34, 11.76, 15.38], [2.31, 9.12, 15.48], [1.3, 6.49, 15.51], [1.96, 4.32, 17.74], [0.94, 1.69, 17.71], [0.68, 8.7, 17.78], [-0.32, 6.07, 17.8], [6.26, 7.82, 17.78], [5.23, 5.2, 17.71], [1.7, 11.32, 17.72], [4.98, 12.21, 17.74], [3.97, 9.59, 17.8], [2.96, 6.96, 17.8], [5.34, 6.44, 0.5], [-1.0, 4.26, 0.59], [5.38, 10.86, 0.44], [6.62, 4.26, 0.39], [1.55, 4.23, 0.5], [0.28, 6.48, 0.59], [-0.94, 8.69, 0.36], [0.28, 2.06, 0.41], [2.84, 6.41, 0.55], [1.56, 8.67, 0.5], [2.84, 2.11, 0.33], [4.11, 8.63, 0.51], [2.84, 10.84, 0.41], [4.09, 4.27, 0.4], [6.65, 5.74, 2.51], [0.31, 3.54, 2.55], [-0.97, 5.74, 2.59], [5.39, 12.33, 2.48], [2.87, 3.55, 2.49], [1.57, 5.72, 2.58], [0.31, 7.95, 2.55], [1.6, 1.38, 2.45], [4.12, 5.73, 2.56], [2.84, 7.93, 2.55], [1.59, 10.14, 2.5], [5.35, 7.92, 2.59], [4.11, 10.13, 2.51], [5.39, 3.56, 2.49], [1.59, 7.21, 4.61], [2.87, 9.41, 4.58], [4.15, 2.85, 4.56], [2.88, 5.01, 4.59], [5.38, 9.41, 4.62], [4.15, 11.61, 4.56], [5.41, 5.04, 4.59], [4.12, 7.21, 4.63], [-0.93, 7.23, 4.61], [0.35, 0.66, 4.54], [6.64, 7.22, 4.61], [0.34, 9.42, 4.56], [1.62, 2.83, 4.54], [0.32, 5.02, 4.62], [2.88, 6.44, 6.65], [4.16, 8.69, 6.67], [2.91, 10.88, 6.63], [4.18, 4.31, 6.66], [6.66, 8.7, 6.69], [5.42, 10.88, 6.68], [6.7, 4.31, 6.62], [5.41, 6.5, 6.71], [0.34, 6.51, 6.68], [-0.93, 8.7, 6.64], [0.36, 2.13, 6.59], [1.59, 8.71, 6.62], [2.9, 2.13, 6.6], [1.61, 4.29, 6.6], [4.31, 5.65, 8.95], [5.56, 7.97, 8.86], [4.23, 10.19, 8.77], [2.95, 12.32, 8.71], [0.38, 3.56, 8.67], [-0.9, 5.81, 8.8], [5.4, 12.32, 8.8], [6.79, 5.76, 8.63], [1.53, 5.65, 8.7], [0.25, 8.05, 8.74], [1.68, 1.46, 8.65], [1.65, 10.29, 8.72], [2.9, 3.63, 8.65], [6.04, 4.86, 10.76], [6.93, 7.07, 10.77], [5.46, 9.64, 11.01], [3.49, 11.18, 10.94], [1.69, 3.07, 10.75], [0.29, 4.98, 10.87], [-0.62, 7.3, 10.9], [5.84, 13.75, 10.74], [2.61, 5.72, 10.94], [0.56, 9.96, 10.85], [4.55, 7.24, 11.18], [2.6, 8.9, 11.34], [1.44, 12.5, 10.84], [2.87, 7.88, 9.0]]}, "run_times": ["search for forms and paths on the learned potential PET-MAD, 21 runs (107 to 138 atoms): 2 to 3,515 s each on 8 vCPUs (AMD EPYC, Intel Xeon).", "search for forms and paths on the learned potential PET-MAD, 2 runs (137 to 139 atoms): 4,189 to 6,156 s each on 16 vCPUs (AMD EPYC).", "force constants on the learned potential PET-MAD, from which DFT's optimiser starts, 15 runs (137 to 138 atoms): 38 to 530 s each on 8 vCPUs (AMD EPYC, Intel Xeon).", "r²SCAN relaxations of forms, paths and saddles in the DFT code, 20 runs (137 to 138 atoms): 10 to 284 s each on one H100.", "r²SCAN single point, with a search for lower electronic states, in the DFT code, 14 runs (137 to 138 atoms): 60 to 70 s each on one H100.", "PBEsol stresses of the perfect crystal, for its lattice, in the DFT code (1 atoms): 4 s on 16 vCPUs (AMD EPYC).", "PBEsol single point, with a search for lower electronic states, in the DFT code, 6 runs (137 to 138 atoms): 27 to 49 s each on one H100.", "RPBE stresses of the perfect crystal, for its lattice, in the DFT code (1 atoms): 5 s on 16 vCPUs (AMD EPYC).", "RPBE single point, with a search for lower electronic states, in the DFT code, 6 runs (137 to 138 atoms): 29 to 35 s each on one H100.", "r²SCAN single point, with a search for lower electronic states, in the DFT code (138 atoms): 64 s on one H200.", "PBEsol single point, with a search for lower electronic states, in the DFT code (138 atoms): 25 s on one H200.", "RPBE single point, with a search for lower electronic states, in the DFT code (138 atoms): 27 s on one H200.", "r²SCAN relaxations of forms, paths and saddles in the DFT code, 5 runs (107 to 108 atoms): 104 to 259 s each on 8 vCPUs (AMD EPYC).", "r²SCAN single point, with a search for lower electronic states, in the DFT code, 6 runs (107 to 108 atoms): 341 to 371 s each on 16 vCPUs (AMD EPYC).", "PBEsol single point, with a search for lower electronic states, in the DFT code, 4 runs (107 to 108 atoms): 309 to 515 s each on 8 vCPUs (AMD EPYC).", "RPBE single point, with a search for lower electronic states, in the DFT code, 4 runs (107 to 108 atoms): 333 to 407 s each on 8 vCPUs (AMD EPYC)."]}